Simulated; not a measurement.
{"material": "Fd-3m La₂Zr₂O₇(110) on P-4m2 CdZnTe₂(100) [zincblende (110)]", "family": "junctions of semiconductors and insulators", "design": {"substrate": "CdZnTe2", "film": "La2Zr2O7", "fit": 1}, "method": "One abrupt interface between two stoichiometric slabs in vacuum, at 0 K, with the film strained to the substrate. Indices are on the axes of each space group's standard setting. Each crystal was relaxed beforehand in r²SCAN+rVV10 in VASP. The learned potential PET-MAD ranked its faces and endings, and with D3 chose the arrangement, and but for magnetic metals and some other magnets set the film's thinning and inner displacements and each slab's far face, which DFT holds as they are. r²SCAN+rVV10 in our DFT code (PAW, 480 eV, dipole correction) relaxed up to 6 Å on each side of the interface, and the same atoms of each slab alone, for up to three pairs of endings. The values are those of the pair with the highest work of separation less the cost of its two cuts, which is the potential's less what the bare slabs gain in DFT. Band edges are those of the unstrained bulk crystals in HSE06, plus any spin–orbit shift from r²SCAN in VASP, lined up by the atoms' potentials in each slab's middle, and followed to the interface along any field there.", "check_against_measurements": {"summary": "The valence offsets were compared with published measurements on 103 pairs, whatever face was measured, and the conduction offsets on 40, many of them derived from measured gaps. They were 0.91 and 0.93 eV off (root mean square). Half of the valence offsets were within 0.38 eV, but 19 missed by over 1 eV, and the worst by 3.9 eV. Sorted afterwards, those with a face that is said to be made neutral by a partly filled plane, or with a warning of a field, did no better than predicting no change, and those with a gap of over 6 eV were about 1.2 eV off. The work and the dipole are unchecked. About a fifth of the library was added after this comparison: most of its magnets, ordered alloys and semimetals, every crystal of over 24 atoms, and those with Pr, Nd or a noble gas.", "properties": {"valence offset": {"bar": "missed, with a mean error in a change of 0.92 eV, against a bar of 0.35 and 1.76 for predicting no change", "least_change_taken_as_resolved": "0.95 eV"}, "conduction offset": {"bar": "missed, with a mean error in a change of 0.70 eV, against a bar of 0.35 and 1.42 for predicting no change", "least_change_taken_as_resolved": "0.95 eV"}}}, "known_limit": "Our DFT code often warns that a k-mesh, which is shifted off Γ, lacks the crystal's symmetry. For 107 bulk crystals with that warning, the HSE06 gaps were within 0.1 eV of VASP's. Its effect on the slabs is untested.", "warnings": ["Under this face, CdZnTe₂'s ordered cell has planes with unlike shares of Cd and Zn, where a random alloy's are alike. So its bare levels and the values belong to this ordering and ending, and needn't be the alloy's.", "CdZnTe₂ is a small ordered cell, which stands for a crystal whose mixed atoms are usually disordered. Its gap and band edges may differ from a random one's by a few tenths of an eV.", "Nothing tests how far the two crystals would react in time, or whether this interface could be grown. Other faces, endings or oxygen contents can give very different values."], "caution": "Some of these results are doubtful; see the notes after them.", "substrate": {"formula": "CdZnTe2", "space_group": "P-4m2", "lattice_lengths_A": [4.431, 4.431, 6.381], "face": "(100)", "cells_in_the_ending": 1, "outer_planes_before_relaxing": "ZnTe, CdTe at 2.2 Å", "on_the_relaxed_bare_face": "each element's outermost atom lies at a depth of 0.0 Å for Te, 0.8 Å for Zn and 2.3 Å for Cd", "hse06_gap_eV": 1.53, "r2scan_rvv10_gap_without_spin_orbit_coupling_eV": 1.36, "spin_orbit_coupling_included": true, "bare_ionisation_energy_eV": 5.42, "bare_electron_affinity_eV": 3.89}, "film": {"formula": "La2Zr2O7", "space_group": "Fd-3m", "lattice_lengths_A": [10.784, 10.784, 10.784], "face": "(110)", "cells_in_the_ending": 1, "outer_planes_before_relaxing": "O₂, LaZr at 0.3 Å, O₂ at 0.7 Å, La₂Zr₂O₆ at 2.2 Å (the cut goes through a plane of O₄, and leaves it partly filled, with O₂)", "on_the_relaxed_bare_face": "each element's outermost atom lies at a depth of 0.0 Å for O, 0.2 Å for La and 0.3 Å for Zr", "note": "The lattice lengths are the unstrained crystal's, and the bare levels the strained film's.", "hse06_gap_eV": 5.55, "r2scan_rvv10_gap_without_spin_orbit_coupling_eV": 4.49, "spin_orbit_coupling_included": true, "bare_ionisation_energy_eV": 6.65, "bare_electron_affinity_eV": 1.1}, "fit": "1 cell of La₂Zr₂O₇(110) on 3 of CdZnTe₂(100), with [1-10] along [011], in 84.8 Å² and 170 atoms; the film is strained by +2.5% and +0.6% in the plane and −0.9% along its normal", "values": {"valence_offset_eV": -2.48, "conduction_offset_eV": 1.53, "work_of_separation_J_per_m2": 0.48, "shortest_distance_across_A": 1.92, "interface_dipole_eV": -1.26, "alignment": "straddling (type I), with the lower conduction edge in CdZnTe₂ and the higher valence edge in CdZnTe₂"}, "standard_errors": {}, "definitions": {"valence_offset_eV": "The film's valence edge less the substrate's.", "conduction_offset_eV": "The film's conduction edge less the substrate's.", "work_of_separation_J_per_m2": "The energy to part the interface into two relaxed slabs, with the film still strained.", "shortest_distance_across_A": "The shortest distance between an atom of the substrate and one of the film.", "interface_dipole_eV": "How far joining raises the film's levels against the substrate's, from where a common vacuum level puts them."}, "search": ["the learned potential PET-MAD, with D3's dispersion, relaxed 32 placings of 2 pairs of endings, and has a work of separation of 0.49 J/m² for this one", "CdZnTe₂ ends, before relaxing and in one cell of its face, in ZnTe, CdTe at 2.2 Å", "La₂Zr₂O₇ ends, before relaxing and in one cell of its face, in O₂, LaZr at 0.3 Å, O₂ at 0.7 Å, La₂Zr₂O₆ at 2.2 Å (the cut goes through a plane of O₄, and leaves it partly filled, with O₂)", "CdZnTe₂'s indices are on its ordered cell's axes, and its (100) is the (110) face of its parent zincblende"], "other_endings": ["in the same DFT with CdZnTe₂ ending in CdTe, ZnTe at 2.2 Å, which ranks 0.04 J/m² behind: valence offset −2.50 eV, conduction offset +1.51 eV, dipole −1.18 eV and work of separation 0.44 J/m², with a bare ionisation energy of 5.32 eV for CdZnTe₂ and O–Cd nearest across (its joined cell's furthest atom, of Cd, moved 0.73 Å)"], "bonding": "shortest distance across 1.92 Å (O–Zn, the film's atom first); contacts within 1.17 times their covalent radii and 0.7 Å of both atoms' shortest: O–Zn 2.4 per nm² at 1.92–1.99 Å, Zr–Te 1.2 per nm² at 3.14 Å, La–Te 2.4 per nm² at 3.52–3.61 Å", "structure": {"cell_A": [[4.431, 6.381, 0.0], [-8.861, 6.381, 0.0], [0.0, 0.0, 56.0]], "symbols": "Cd Te Zn Te Cd Te Zn Te Cd Te Zn Te Cd Te Zn Te Cd Te Zn Te Cd Te Zn Te Cd Te Zn Te Cd Te Zn Te Cd Te Zn Te Cd Te Zn Te Cd Te Zn Te Cd Te Zn Te Cd Te Zn Te Cd Te Zn Te Cd Te Zn Te O O La Zr O O La La Zr Zr O O O O O O O O O O La La Zr Zr O O O O La La Zr Zr O O O O O O O O O O La La Zr Zr O O O O La La Zr Zr O O O O O O O O O O La La Zr Zr O O O O La La Zr Zr O O O O O O O O O O La La Zr Zr O O O O La La Zr Zr O O O O O O O O La Zr O O", "substrate_atoms": 60, "positions_from_the_learned_potential_A": [[-4.43, 5.92, 8.24], [-2.22, 10.85, 7.52], [-2.22, 9.61, 9.82], [-4.43, 8.13, 9.88], [-4.43, 6.38, 12.09], [-2.22, 11.03, 12.09], [-2.22, 9.57, 14.3], [-4.43, 8.11, 14.3], [-4.43, 6.38, 16.52], [-2.22, 11.03, 16.52], [-2.22, 9.57, 18.73], [-4.43, 8.11, 18.73], [-4.43, 6.38, 20.95], [-2.22, 11.03, 20.95], [-2.21, 9.6, 23.21], [-4.45, 8.18, 23.06], [-4.49, 6.23, 25.02], [-2.22, 10.94, 25.57], [-2.07, 9.2, 27.72], [-4.45, 8.01, 27.18], [-4.43, 12.3, 8.24], [2.21, 4.46, 7.52], [2.21, 3.23, 9.82], [-0.0, 1.75, 9.88], [0.0, 0.0, 12.09], [2.22, 4.65, 12.09], [2.22, 3.19, 14.3], [0.0, 1.73, 14.3], [0.0, 0.0, 16.52], [2.22, 4.65, 16.52], [2.22, 3.19, 18.73], [0.0, 1.73, 18.73], [0.0, 0.0, 20.95], [2.22, 4.65, 20.95], [2.16, 3.19, 23.13], [0.02, 1.65, 23.22], [-4.41, 12.74, 25.52], [2.17, 4.74, 25.27], [2.08, 3.16, 27.3], [-0.12, 1.78, 27.68], [-0.0, 5.92, 8.24], [-2.22, 4.46, 7.52], [-2.22, 3.23, 9.82], [-0.0, 8.13, 9.88], [0.0, 6.38, 12.09], [-2.22, 4.65, 12.09], [-2.22, 3.19, 14.3], [-0.0, 8.11, 14.3], [0.0, 6.38, 16.52], [-2.22, 4.65, 16.52], [-2.22, 3.19, 18.73], [-0.0, 8.11, 18.73], [0.0, 6.38, 20.95], [-2.22, 4.65, 20.95], [-2.18, 3.13, 23.1], [-0.01, 8.1, 23.23], [0.0, 6.5, 25.57], [-2.18, 4.7, 25.24], [-2.37, 2.84, 26.99], [0.15, 7.87, 28.04], [-6.5, 9.01, 48.48], [-4.63, 11.86, 48.48], [-6.45, 6.6, 48.25], [-4.61, 9.86, 48.16], [-2.52, 10.13, 47.95], [-4.26, 7.66, 47.92], [3.3, 6.53, 46.52], [1.03, 3.33, 46.45], [-1.36, 9.78, 46.33], [-3.45, 6.72, 46.3], [-7.62, 7.23, 46.46], [1.2, 5.62, 46.33], [-1.68, 7.74, 46.32], [-5.12, 5.41, 46.55], [-5.19, 10.24, 46.34], [-1.28, 2.62, 46.43], [-2.48, 10.31, 44.81], [0.19, 9.24, 45.03], [-2.45, 5.41, 45.02], [-4.33, 7.63, 44.79], [-0.05, 6.57, 44.71], [-6.79, 6.6, 44.45], [-4.55, 9.79, 44.44], [-2.19, 3.28, 44.68], [-6.49, 9.17, 44.2], [-0.24, 3.85, 44.19], [2.36, 7.63, 44.16], [-4.64, 11.84, 44.19], [-3.37, 6.53, 42.65], [-1.15, 9.72, 42.65], [1.06, 3.34, 42.65], [3.28, 6.53, 42.65], [-1.16, 7.35, 42.65], [-5.57, 5.72, 42.65], [0.66, 1.25, 42.65], [1.46, 5.44, 42.66], [-2.98, 3.85, 42.65], [-3.75, 9.21, 42.65], [-0.24, 3.86, 41.09], [-6.5, 9.21, 41.09], [-4.66, 11.83, 41.09], [2.36, 7.62, 41.09], [-6.69, 6.53, 40.76], [-0.05, 6.53, 40.76], [-2.26, 3.34, 40.76], [-4.47, 9.72, 40.76], [0.15, 9.21, 40.44], [-2.45, 10.24, 40.44], [-4.29, 7.62, 40.44], [-2.44, 5.45, 40.44], [3.28, 6.53, 38.88], [1.06, 3.34, 38.87], [-1.15, 9.73, 38.87], [-3.37, 6.53, 38.87], [-7.81, 7.35, 38.87], [1.07, 5.72, 38.88], [-1.55, 7.63, 38.87], [-5.19, 5.44, 38.88], [-5.2, 10.23, 38.88], [-1.54, 2.83, 38.87], [-2.45, 10.24, 37.31], [0.15, 9.21, 37.31], [-2.44, 5.45, 37.31], [-4.29, 7.62, 37.31], [-0.05, 6.53, 36.99], [-6.69, 6.53, 36.98], [-4.48, 9.73, 36.99], [-2.26, 3.34, 36.99], [-6.5, 9.21, 36.66], [-0.24, 3.86, 36.67], [2.36, 7.62, 36.66], [-4.66, 11.83, 36.66], [-3.37, 6.53, 35.1], [-1.15, 9.72, 35.1], [1.06, 3.34, 35.1], [3.28, 6.53, 35.1], [-1.16, 7.35, 35.1], [-5.57, 5.72, 35.1], [0.66, 1.25, 35.1], [1.46, 5.44, 35.1], [-2.98, 3.85, 35.1], [-3.75, 9.21, 35.1], [-0.23, 3.87, 33.56], [-6.49, 9.17, 33.55], [-4.57, 11.79, 33.66], [2.4, 7.64, 33.57], [-6.84, 6.66, 33.31], [-0.02, 6.53, 33.08], [-2.18, 3.3, 33.09], [-4.54, 9.77, 33.28], [0.19, 9.16, 32.7], [-2.47, 10.22, 32.77], [-4.36, 7.54, 33.06], [-2.47, 5.42, 32.82], [3.28, 6.67, 31.07], [1.05, 3.41, 31.28], [-1.25, 9.63, 31.35], [-3.5, 6.67, 31.5], [-7.59, 7.29, 31.24], [1.22, 5.71, 31.41], [-1.71, 7.64, 31.34], [-4.94, 5.21, 30.99], [-5.24, 10.36, 31.45], [-1.29, 2.69, 31.32], [-2.35, 10.02, 29.54], [-4.57, 7.88, 30.3], [-6.51, 6.25, 29.44], [-4.61, 9.89, 29.63], [2.3, 3.52, 29.17], [-4.28, 11.87, 29.42]], "relaxed_positions_A": [[-4.43, 5.92, 8.24], [-2.22, 10.85, 7.52], [-2.22, 9.61, 9.82], [-4.43, 8.13, 9.88], [-4.43, 6.38, 12.09], [-2.22, 11.03, 12.09], [-2.22, 9.57, 14.3], [-4.43, 8.11, 14.3], [-4.43, 6.38, 16.52], [-2.22, 11.03, 16.52], [-2.22, 9.57, 18.73], [-4.43, 8.11, 18.73], [-4.43, 6.38, 20.95], [-2.22, 11.03, 20.95], [-2.22, 9.6, 23.22], [-4.46, 8.18, 23.05], [-4.53, 6.23, 25.02], [-2.23, 10.91, 25.57], [-2.1, 9.18, 27.78], [-4.46, 7.98, 27.19], [-4.43, 12.3, 8.24], [2.21, 4.46, 7.52], [2.21, 3.23, 9.82], [-0.0, 1.75, 9.88], [0.0, 0.0, 12.09], [2.22, 4.65, 12.09], [2.22, 3.19, 14.3], [0.0, 1.73, 14.3], [0.0, 0.0, 16.52], [2.22, 4.65, 16.52], [2.22, 3.19, 18.73], [0.0, 1.73, 18.73], [0.0, 0.0, 20.95], [2.22, 4.65, 20.95], [2.15, 3.2, 23.15], [0.02, 1.65, 23.22], [-4.39, 12.74, 25.53], [2.18, 4.73, 25.29], [2.06, 3.13, 27.31], [-0.15, 1.76, 27.67], [-0.0, 5.92, 8.24], [-2.22, 4.46, 7.52], [-2.22, 3.23, 9.82], [-0.0, 8.13, 9.88], [0.0, 6.38, 12.09], [-2.22, 4.65, 12.09], [-2.22, 3.19, 14.3], [0.0, 8.11, 14.3], [0.0, 6.38, 16.52], [-2.22, 4.65, 16.52], [-2.22, 3.19, 18.73], [0.0, 8.11, 18.73], [0.0, 6.38, 20.95], [-2.22, 4.65, 20.95], [-2.18, 3.12, 23.1], [-0.02, 8.1, 23.21], [0.01, 6.49, 25.54], [-2.2, 4.71, 25.23], [-2.38, 2.83, 26.97], [0.14, 7.86, 28.0], [-6.49, 9.04, 48.52], [-4.62, 11.88, 48.53], [-6.44, 6.62, 48.29], [-4.59, 9.88, 48.21], [-2.5, 10.15, 47.99], [-4.24, 7.68, 47.97], [3.32, 6.55, 46.56], [1.05, 3.35, 46.49], [-1.34, 9.8, 46.38], [-3.43, 6.74, 46.34], [-7.61, 7.25, 46.5], [1.21, 5.64, 46.38], [-1.67, 7.77, 46.37], [-5.1, 5.44, 46.6], [-5.17, 10.26, 46.39], [-1.26, 2.64, 46.48], [-2.47, 10.33, 44.85], [0.2, 9.26, 45.07], [-2.43, 5.43, 45.07], [-4.31, 7.65, 44.83], [-0.03, 6.59, 44.76], [-6.77, 6.62, 44.49], [-4.54, 9.81, 44.48], [-2.18, 3.3, 44.73], [-6.48, 9.19, 44.24], [-0.23, 3.87, 44.23], [2.37, 7.65, 44.21], [-4.63, 11.86, 44.24], [-3.35, 6.55, 42.7], [-1.14, 9.75, 42.7], [1.08, 3.37, 42.7], [3.29, 6.56, 42.7], [-1.15, 7.37, 42.7], [-5.56, 5.74, 42.7], [0.68, 1.27, 42.69], [1.48, 5.46, 42.7], [-2.97, 3.88, 42.7], [-3.74, 9.23, 42.7], [-0.22, 3.88, 41.13], [-6.48, 9.23, 41.13], [-4.64, 11.85, 41.13], [2.37, 7.64, 41.13], [-6.68, 6.56, 40.81], [-0.03, 6.56, 40.81], [-2.25, 3.37, 40.81], [-4.46, 9.75, 40.81], [0.16, 9.23, 40.49], [-2.44, 10.26, 40.49], [-4.27, 7.64, 40.48], [-2.43, 5.47, 40.48], [3.29, 6.55, 38.92], [1.08, 3.36, 38.92], [-1.14, 9.75, 38.92], [-3.35, 6.56, 38.92], [-7.79, 7.37, 38.92], [1.09, 5.74, 38.92], [-1.54, 7.65, 38.92], [-5.17, 5.46, 38.92], [-5.18, 10.26, 38.92], [-1.52, 2.85, 38.92], [-2.44, 10.26, 37.35], [0.17, 9.23, 37.35], [-2.43, 5.47, 37.35], [-4.27, 7.64, 37.35], [-0.03, 6.56, 37.03], [-6.68, 6.56, 37.03], [-4.46, 9.75, 37.03], [-2.24, 3.36, 37.03], [-6.48, 9.23, 36.71], [-0.22, 3.88, 36.71], [2.37, 7.64, 36.7], [-4.65, 11.85, 36.71], [-3.35, 6.55, 35.14], [-1.14, 9.75, 35.14], [1.08, 3.37, 35.14], [3.29, 6.56, 35.14], [-1.15, 7.37, 35.14], [-5.56, 5.74, 35.14], [0.68, 1.27, 35.14], [1.48, 5.46, 35.15], [-2.97, 3.88, 35.14], [-3.74, 9.23, 35.14], [-0.22, 3.9, 33.59], [-6.48, 9.2, 33.6], [-4.58, 11.83, 33.64], [2.4, 7.66, 33.61], [-6.79, 6.68, 33.34], [-0.02, 6.53, 33.13], [-2.17, 3.33, 33.13], [-4.52, 9.79, 33.32], [0.19, 9.19, 32.75], [-2.46, 10.25, 32.82], [-4.34, 7.57, 33.08], [-2.45, 5.44, 32.87], [3.32, 6.65, 31.24], [1.05, 3.42, 31.31], [-1.24, 9.65, 31.4], [-3.48, 6.69, 31.53], [-7.56, 7.33, 31.3], [1.23, 5.71, 31.47], [-1.69, 7.66, 31.37], [-4.94, 5.24, 31.04], [-5.24, 10.33, 31.48], [-1.28, 2.7, 31.38], [-2.34, 10.02, 29.56], [-4.53, 7.89, 30.31], [-6.51, 6.29, 29.5], [-4.61, 9.91, 29.67], [2.31, 3.49, 29.17], [-4.27, 11.89, 29.5]], "largest_force_eV_per_A": 0.043}, "notes_on_the_results": {"warnings": ["La₂Zr₂O₇'s bare levels, and so the dipole, are those of its partly filled plane, and may be far from a real surface's. So may the line-up, where the crystals hardly bond."]}, "run_times": ["structure search with the learned potential PET-MAD and D3 (170 atoms): 313 s on 16 vCPUs (AMD EPYC).", "r²SCAN+rVV10 potentials and edges of a bulk crystal in our DFT code, 2 runs (4 to 22 atoms): 5 to 9 s each on 16 vCPUs (AMD EPYC).", "HSE06 band edges of a bulk crystal in our DFT code (4 atoms): 8 s on 16 vCPUs (AMD EPYC).", "HSE06 band edges of a bulk crystal in our DFT code (22 atoms): 13 s on 60 vCPUs (AMD EPYC).", "r²SCAN+rVV10 relaxation of a slab in our DFT code, 5 runs (60 to 170 atoms): 41 to 1,289 s each on 16 vCPUs (AMD EPYC, Intel Xeon).", "r²SCAN+rVV10 single point of a slab in our DFT code, 5 runs (60 to 170 atoms): 54 to 395 s each on 16 vCPUs (AMD EPYC)."]}